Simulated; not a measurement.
{"subject": "Segregation of Mg to the Σ11 (113)[1-10] symmetric tilt boundary of Ir (fcc)", "series": ["Guests at the Σ11 (113)[1-10] symmetric tilt boundary of Ir (fcc), in which the guest changes", "Mg at the grain boundaries of Ir (fcc), in which the boundary changes", "Mg at the Σ11 (113)[1-10] symmetric tilt boundary of fcc metals, in which the host changes"], "method": "Plane-wave PAW r²SCAN, at a cutoff of 570 eV, with no spin–orbit coupling, zero-point energy or entropy. The periodic cell has 154 sites and one guest for every 0.86 nm² of the boundary, 9.0 Å from its images. Its size is fixed, and its second boundary, whose atoms are held, is 12.9 Å away. The learned potential PET-MAD proposed forms at the boundary from 19 starts. r²SCAN relaxed 4 of those forms, mostly the likeliest to be lowest. The perfect crystal, in a cell of 108 sites, was searched likewise. The starts had the guest both on sites and in holes, and an atom that it replaces goes to the perfect crystal. A guest beside a vacancy wasn't tried, and a large one may lie lower there. Relaxations ran to 0.015 eV/Å, looser than the program's default, on 4 k-points with a Gaussian smearing of 0.25 eV. Each energy is a single point on 28 k-points, at a smearing of 0.15 eV, with a search for lower electronic states, extrapolated to no smearing. In those the program solves a few k-points and interpolates to the rest, which isn't its default, and the search's trials take a coarser mesh. The other cells' meshes are about as dense. The other methods are such single points on r²SCAN's lowest structures, scaled to their own volume of Ir: PBEsol (330 eV, lengths × 0.9959) and RPBE (330 eV, lengths × 1.011). Neighbours are an element's atoms up to 1.25 times as far as its nearest. A segregation energy is a form's energy less that of the guest's lowest form in the perfect crystal, so a negative one means that the boundary binds it. Whether the guest would dissolve or precipitate isn't tested.", "known_errors": "In our tests on 14 cases in metals, twice the area moved the lowest segregation energy by 0.04 eV on average (6% of the mean size, and at most 0.20 eV), and the change in the work of separation by 0.05 eV on average (5% of the mean size, and at most 0.39 eV). Harder searches on other potentials found a form over 0.05 eV lower, in the bulk or at the boundary, in none of 40 random cases, and on the faces in 1 of 40.", "lab_check": "This sort missed its lab check, of segregation energies in metals. Differences between guests' enthalpies in one metal were off by 0.43 eV, or 139% of their measured size. The median of three of our higher-energy boundaries stood for a polycrystal. Ours is the lowest site's energy at 0 K, while a measurement is made hot, and averages over many sites.", "clean_boundary": {"method": "r²SCAN", "crystal": "fcc", "sigma": 11, "disorientation_deg": 50.48, "energy_J_m2": 0.605, "excess_volume_A": 0.13, "work_of_separation_J_m2": 5.66, "roomiest_hole_radius_A": 2.08, "roomiest_hole_radius_in_the_bulk_A": 1.92, "repeat_in_coincidence_cells": 1, "found_by": "A search of 2,755 trials on interatomic potentials, ranked by the learned PET-MAD, varied the grains' slide, the boundary's number of atoms and its repeat, at the crystal's composition. r²SCAN relaxed the lowest candidates, and this is the lowest of those that ended soundly, or the simplest that ties with it."}, "in_the_perfect_crystal": [{"form": "in place of Ir", "r²SCAN": {"site_without_the_guest": {"neighbours": "12 Ir at a mean 2.72 Å", "Voronoi_volume_A3": 14.2}, "guest_to_neighbours_A": {"Ir": [2.73, 2.73, 2.73, 2.73, 2.73, 2.73, 2.73, 2.73, 2.73, 2.73, 2.73, 2.73]}, "guest_Voronoi_volume_A3": 14.4, "largest_move_of_the_host_A": 0.02, "guest_Bader_charge_e": 1.64}}], "at_the_boundary": [{"form": "in place of Ir, on the plane (the roomiest site)", "such_places_per_nm2": 8.16, "r²SCAN": {"site_without_the_guest": {"neighbours": "12 Ir at a mean 2.75 Å", "Voronoi_volume_A3": 15.0}, "guest_to_neighbours_A": {"Ir": [2.74, 2.74, 2.74, 2.74, 2.75, 2.75, 2.76, 2.77, 2.83, 2.83, 2.83, 2.83]}, "guest_Voronoi_volume_A3": 15.4, "largest_move_of_the_host_A": 0.05, "guest_Bader_charge_e": 1.65, "segregation_energy_eV": -0.21}}, {"form": "in place of Ir, 1.3 Å from the plane", "such_places_per_nm2": 16.32, "r²SCAN": {"site_without_the_guest": {"neighbours": "11 Ir at a mean 2.70 Å", "Voronoi_volume_A3": 14.6}, "guest_to_neighbours_A": {"Ir": [2.56, 2.7, 2.7, 2.72, 2.73, 2.73, 2.75, 2.75, 2.76, 2.76, 2.79]}, "guest_Voronoi_volume_A3": 14.9, "largest_move_of_the_host_A": 0.04, "guest_Bader_charge_e": 1.64, "segregation_energy_eV": -0.14}}, {"form": "in place of Ir, 3.6 Å from the plane (the tightest site)", "such_places_per_nm2": 16.32, "r²SCAN": {"site_without_the_guest": {"neighbours": "12 Ir at a mean 2.71 Å", "Voronoi_volume_A3": 14.1}, "guest_to_neighbours_A": {"Ir": [2.69, 2.69, 2.71, 2.72, 2.72, 2.72, 2.72, 2.73, 2.74, 2.75, 2.75, 2.76]}, "guest_Voronoi_volume_A3": 14.3, "largest_move_of_the_host_A": 0.03, "guest_Bader_charge_e": 1.64, "segregation_energy_eV": 0.01}}, {"form": "in place of Ir, 2.3 Å from the plane", "such_places_per_nm2": 16.32, "r²SCAN": {"site_without_the_guest": {"neighbours": "12 Ir at a mean 2.72 Å", "Voronoi_volume_A3": 14.3}, "guest_to_neighbours_A": {"Ir": [2.68, 2.69, 2.69, 2.73, 2.73, 2.74, 2.74, 2.76, 2.76, 2.76, 2.77, 2.77]}, "guest_Voronoi_volume_A3": 14.5, "largest_move_of_the_host_A": 0.03, "guest_Bader_charge_e": 1.64, "segregation_energy_eV": 0.05}}], "lowest_form": {"segregation_energy_eV": {"r²SCAN": -0.21, "PBEsol": -0.25, "RPBE": -0.24}, "agreement": "The methods agree on the sign. In r²SCAN, PBEsol and RPBE the boundary binds the guest. They span 0.04 eV, or 16% of the largest."}, "cohesion": {"method": "The cell is parted at the weakest cut that was found for the clean boundary (others may be as weak) by 13 Å of vacuum, with a dipole correction, and relaxed. The change in the work of separation is the guest's energy on the faces less that in its lowest form at the boundary (Rice and Wang's measure), so a positive one strengthens it and a negative one embrittles it. This is ideal brittle parting, with no plasticity, and it matters only as far as the guest gathers there. r²SCAN relaxed 4 of the potential's forms on the faces.", "lab_check": "This sort passed its lab check, of the sign of a guest's effect on cohesion in metals. Most of those measurements are loose, and the size of the change is unchecked.", "with_the_guest_in_its_lowest_form_on_or_just_under_either_face": {"form": "added, 1.3 Å beyond the outermost plane of a face", "r²SCAN": {"guest_to_neighbours_A": {"Ir": [2.69, 2.69, 2.74, 2.74, 2.85]}, "largest_move_of_the_host_A": 0.04, "guest_Bader_charge_e": 1.51, "change_in_work_function_eV": -0.78, "segregation_energy_eV": -1.34}, "change_in_work_of_separation_eV_per_guest": {"r²SCAN": -1.13, "PBEsol": -1.35, "RPBE": -0.94}, "at_this_coverage": {"r²SCAN": {"J_m2": -0.21, "percent_of_the_clean_work": -3.7}}, "agreement": "The methods agree on the sign. In r²SCAN, PBEsol and RPBE it lowers the work of separation of the boundary. They span 0.41 eV, or 30% of the largest."}, "with_the_guest_left_where_that_cut_finds_it": {"form": "in place of Ir, 0.3 Å beyond the outermost plane of a face", "r²SCAN": {"site_without_the_guest": {"neighbours": "7 Ir at a mean 2.64 Å"}, "guest_off_that_site_A": 0.35, "guest_to_neighbours_A": {"Ir": [2.8, 2.8, 2.82, 2.82, 2.82, 2.83, 2.83]}, "largest_move_of_the_host_A": 0.1, "guest_Bader_charge_e": 1.56, "change_in_work_function_eV": -0.38, "segregation_energy_eV": -0.98}, "change_in_work_of_separation_eV_per_guest": {"r²SCAN": -0.76, "PBEsol": -1.01, "RPBE": -0.67}, "at_this_coverage": {"r²SCAN": {"J_m2": -0.14, "percent_of_the_clean_work": -2.5}}, "agreement": "The methods agree on the sign. In r²SCAN, PBEsol and RPBE it lowers the work of this parting, which isn't the easiest. They span 0.34 eV, or 34% of the largest."}}, "structure": {"about": "The lowest form at the boundary, relaxed in r²SCAN, in Å, from the guest outwards. The boundary is normal to z.", "cell": [[9.516, -4.509, 0.0], [0.0, 9.017, 0.0], [0.0, 0.0, 25.764]], "atoms": "Mg 0.00 0.00 0.00; Ir 1.36 -0.36 -2.35; Ir 1.37 -0.36 2.35; Ir -1.37 -0.36 2.35; Ir -1.37 -0.36 -2.35; Ir 0.00 -2.43 -1.29; Ir 0.00 -2.43 1.29; Ir -2.76 0.10 0.00; Ir 2.76 0.10 0.00; Ir -1.35 2.12 1.29; Ir 1.35 2.12 1.29; Ir 1.35 2.13 -1.29; Ir -1.36 2.13 -1.29; Ir 2.70 -2.38 -1.29; Ir 2.70 -2.38 1.29; Ir -2.70 -2.38 1.29; Ir -2.71 -2.38 -1.29; Ir 0.00 1.68 3.54; Ir 0.00 1.68 -3.54; Ir 1.37 -4.43 0.00; Ir 4.07 -0.35 -2.35; Ir 4.07 -0.35 2.35; Ir -4.07 -0.35 2.35; Ir -4.08 -0.35 -2.35; Ir -1.36 -2.81 3.56; Ir 1.35 -2.81 3.56; Ir 1.35 -2.81 -3.56; Ir -1.36 -2.81 -3.56; Ir 0.00 4.13 2.36; Ir 0.00 4.13 -2.36; Ir 0.00 -0.76 4.70; Ir 0.00 -0.76 -4.70; Ir -4.08 2.11 1.29; Ir 4.08 2.11 -1.29; Ir 4.08 2.11 1.29; Ir -4.08 2.11 -1.29; Ir 2.72 1.70 3.55; Ir -2.72 1.70 3.55; Ir 2.72 1.70 -3.55; Ir -2.72 1.70 -3.55; Ir -1.37 4.58 0.00; Ir 2.73 -0.76 4.71; Ir -2.73 -0.76 -4.71; Ir -2.73 -0.76 4.71; Ir 2.73 -0.76 -4.71; Ir -2.73 4.17 2.35; Ir -2.73 4.17 -2.36; Ir 4.07 -4.43 0.00; Ir 2.72 -4.85 -2.36; Ir 2.72 -4.85 2.35; Ir 4.07 -2.82 -3.55; Ir 4.07 -2.82 3.55; Ir -4.07 4.59 0.00; Ir 1.36 1.29 5.86; Ir 1.36 1.29 -5.86; Ir -1.36 1.29 5.86; Ir -1.36 1.29 -5.86; Ir 1.36 3.75 4.70; Ir -1.36 3.75 4.70; Ir 1.36 3.75 -4.70; Ir -1.36 3.75 -4.70; Ir 0.00 -3.22 -5.87; Ir 0.00 -3.22 5.87; Ir 2.71 -3.22 -5.87; Ir 2.72 -3.22 5.87; Ir 1.36 -1.17 7.02; Ir -1.36 -1.17 7.02; Ir 1.36 -1.17 -7.02; Ir -1.36 -1.17 -7.02; Ir 4.08 1.29 -5.87; Ir 4.08 1.29 5.87; Ir -4.08 1.29 5.86; Ir -4.08 1.29 -5.86; Ir -4.08 3.75 4.70; Ir -4.08 3.75 -4.70; Ir 0.00 3.34 7.02; Ir 0.00 3.34 -7.02; Ir 4.08 -5.27 4.70; Ir 4.08 -5.27 -4.70; Ir -4.07 -1.17 7.01; Ir 4.07 -1.17 -7.01; Ir 4.07 -1.17 7.01; Ir -4.08 -1.17 -7.01; Ir -4.07 6.20 3.55; Ir -4.07 6.20 -3.55; Ir 0.00 0.87 8.19; Ir -2.72 3.34 7.02; Ir 0.00 0.87 -8.19; Ir -2.72 3.34 -7.02; Ir 2.72 0.88 -8.19; Ir 2.72 0.88 8.19; Ir -2.72 0.87 8.19; Ir -2.72 0.88 -8.19; Ir -2.72 5.79 5.87; Ir -2.72 5.80 -5.87; Ir 1.36 -3.63 -8.19; Ir 1.36 -3.64 8.19; Ir -1.36 -3.64 8.19; Ir -1.36 -3.63 -8.19; Ir 2.72 -5.68 7.02; Ir 2.72 -5.68 -7.02; Ir 0.00 -1.58 9.33; Ir 0.00 -1.58 -9.33; Ir 2.72 -1.58 9.33; Ir 4.08 -3.63 -8.19; Ir 2.72 -1.58 -9.33; Ir -2.72 -1.58 9.33; Ir -2.72 -1.58 -9.33; Ir 4.08 -3.63 8.19; Ir -1.36 2.93 9.32; Ir 1.36 2.93 9.33; Ir -1.36 2.93 -9.32; Ir 1.36 2.93 -9.33; Ir -4.08 2.93 9.32; Ir -4.08 2.93 -9.33; Ir -4.08 5.38 8.19; Ir -4.08 5.38 -8.19; Ir 1.36 0.47 -10.54; Ir -1.36 0.47 10.54; Ir 1.36 0.47 10.54; Ir -1.36 0.47 -10.54; Ir 0.00 -4.04 10.54; Ir 0.00 -4.04 -10.54; Ir 4.08 0.47 10.54; Ir -4.08 0.47 -10.54; Ir -4.08 0.47 10.54; Ir 4.08 0.47 -10.54; Ir 2.72 -4.04 10.54; Ir 2.72 -4.04 -10.54; Ir 1.36 -1.99 11.59; Ir 1.36 -1.99 -11.59; Ir -1.36 -1.99 11.59; Ir -1.36 -1.99 -11.59; Ir 4.08 -6.08 -9.33; Ir 4.08 -6.09 9.33; Ir 0.00 2.51 11.59; Ir 0.00 2.51 -11.59; Ir -2.72 4.98 -10.54; Ir -2.72 4.98 10.54; Ir 2.72 2.51 11.59; Ir 2.72 2.51 -11.59; Ir -2.72 2.51 11.59; Ir -2.72 2.51 -11.59; Ir 4.08 -1.99 11.59; Ir 4.08 -1.99 -11.59; Ir -4.08 -1.99 11.59; Ir -4.08 -1.99 -11.59; Ir 0.00 0.04 12.88; Ir 2.72 0.04 12.88; Ir -2.72 0.04 12.88; Ir 1.36 -4.47 12.88; Ir -1.36 4.54 12.88; Ir 4.08 -4.47 12.88; Ir -4.08 4.54 12.88"}, "run_times": ["relaxations with the learned potential PET-MAD, which propose the guest's sites, 3 runs (108 to 154 atoms): 93 to 309 s each on 16 vCPUs (AMD EPYC).", "r²SCAN relaxation, 3 runs (108 to 109 atoms): 135 to 488 s each on 8 vCPUs (AMD EPYC).", "r²SCAN single point, with a search for lower electronic states, in the DFT code, 2 runs (108 atoms): 302 to 564 s each on 16 vCPUs (AMD EPYC).", "PBEsol stresses of the perfect crystal, for its lattice, in the DFT code (1 atoms): 5 s on 16 vCPUs (AMD EPYC).", "PBEsol single point, with a search for lower electronic states, in the DFT code, 2 runs (108 atoms): 139 to 236 s each on 8 vCPUs (AMD EPYC).", "RPBE stresses of the perfect crystal, for its lattice, in the DFT code (1 atoms): 5 s on 16 vCPUs (AMD EPYC).", "RPBE single point, with a search for lower electronic states, in the DFT code, 2 runs (108 atoms): 145 to 300 s each on 8 vCPUs (AMD EPYC).", "r²SCAN relaxation, 4 runs (154 atoms): 13 to 18 s each on one H100.", "r²SCAN relaxation, 8 runs (154 to 155 atoms): 15 to 21 s each on one H200.", "r²SCAN single point, with a search for lower electronic states, in the DFT code, 2 runs (154 atoms): 69 to 78 s each on one H100.", "r²SCAN single point, with a search for lower electronic states, in the DFT code, 6 runs (154 to 155 atoms): 68 to 121 s each on one H200.", "PBEsol single point, with a search for lower electronic states, in the DFT code, 2 runs (154 to 155 atoms): 26 to 35 s each on one H100.", "PBEsol single point, with a search for lower electronic states, in the DFT code (154 atoms): 652 s on 16 vCPUs (AMD EPYC).", "RPBE single point, with a search for lower electronic states, in the DFT code, 4 runs (154 to 155 atoms): 29 to 35 s each on one H200.", "RPBE single point, with a search for lower electronic states, in the DFT code (154 atoms): 777 s on 16 vCPUs (AMD EPYC).", "PBEsol single point, with a search for lower electronic states, in the DFT code, 2 runs (154 atoms): 36 to 40 s each on one H200."]}